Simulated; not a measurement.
{"series": "Single impacts of Ar at 25 eV on α-quartz SiO₂(0001) with 9.7 geminal silanols per nm², after 6.3 exchanges per nm² of OH for F, along the normal", "what_changes": "the aim", "about": "These values are gathered from the members' own records, and the series may have further members that aren't given here. A pair of members is compared in the methods that have both. The methods disagree on it if two put it in opposite orders, each by more than any stated margin, and it's otherwise too close to tell if one is within that margin. Signs are counted likewise. A percentage is null where the mean size is within the margin. Agreement between methods doesn't show that they're right.", "quantities": [{"quantity": "the share of its energy that the projectile takes away, in %", "methods_and_checks": ["Each value is from one trajectory of a neutral atom into a slab at rest, by Born–Oppenheimer dynamics in VASP in the functional that is named. It hasn't been checked against measurements. The periodic cells are small, which can change what leaves and the damage. Such cells were tested against much larger ones with Ar, on a learned potential. Where either cell lost an atom off its top, both lost as many in about 70%. The counts of broken bonds differed by 28% of their mean. Bonds are judged by distance."], "members": [{"member": "a point 0.1 Å from the highest Si atom", "note": "In r²SCAN: The Ar is reflected, and keeps 1.14 eV (4.6% of its energy). Nothing else leaves within 542 fs. No bond is left broken or new. Its own record lists a doubt.", "r²SCAN": 4.6}, {"member": "point 1 of an evenly scattered sequence", "note": "In r²SCAN: The Ar is reflected, and keeps 0.42 eV (1.7% of its energy). Nothing else leaves within 352 fs. Once relaxed, atoms of the slab that have moved by over 1 Å: 1 Si, 1 F and 1 H (the deepest began 1.1 Å beneath the host's top). The furthest move is 3.11 Å. Bonds between its remaining atoms that are broken: 1 Si–F. New ones: 1 Si–F and 1 Si–O (1.74 to 1.88 Å). Its own record lists a doubt.", "r²SCAN": 1.7}]}, {"quantity": "the projectile's greatest depth beneath the host's highest atom, in Å", "methods_and_checks": ["Each value is from one trajectory of a neutral atom into a slab at rest, by Born–Oppenheimer dynamics in VASP in the functional that is named. It hasn't been checked against measurements."], "members": [{"member": "a point 0.1 Å from the highest Si atom", "note": "Its own record lists a doubt.", "r²SCAN": -0.33}, {"member": "point 1 of an evenly scattered sequence", "note": "Its own record lists a doubt.", "r²SCAN": 0.27}]}, {"quantity": "the greatest kinetic energy of any of the slab's atoms, in eV", "methods_and_checks": ["Each value is from one trajectory of a neutral atom into a slab at rest, by Born–Oppenheimer dynamics in VASP in the functional that is named. It hasn't been checked against measurements."], "members": [{"member": "a point 0.1 Å from the highest Si atom", "note": "Its own record lists a doubt.", "r²SCAN": 8.0}, {"member": "point 1 of an evenly scattered sequence", "note": "Its own record lists a doubt.", "r²SCAN": 9.96}]}, {"quantity": "the potential energy at the step with the greatest force on the projectile, in eV", "methods_and_checks": ["Single points in VASP on structures from one r²SCAN trajectory for each member, counted from the slab at rest and the projectile far away. All the methods share those structures, and what an impact leaves is partly chance, so their agreement doesn't make a jump between members a trend. No such energy has been checked against a measurement."], "members": [{"member": "a point 0.1 Å from the highest Si atom", "note": "Its own record lists a doubt.", "r²SCAN": 8.91, "r²SCAN+rVV10": 8.75, "PBEsol": 8.45, "RPBE": 9.47}, {"member": "point 1 of an evenly scattered sequence", "note": "Its own record lists a doubt.", "r²SCAN": 9.35, "r²SCAN+rVV10": 9.25, "PBEsol": 8.97, "RPBE": 9.75}], "agreement": {"margin": 0.2, "all methods": {"on_each_member's_sign": {"agree": 2, "disagree": 0}, "on_each_pair's_order": {"agree": 1, "disagree": 0}}, "r²SCAN+rVV10 against r²SCAN": {"on_each_member's_sign": {"agree": 2, "disagree": 0}, "on_each_pair's_order": {"agree": 1, "disagree": 0}, "mean_difference": -0.13, "mean_absolute_difference_as_percent_of_the_mean_size": 1.4, "mean_absolute_difference_in_changes_between_members_as_percent_of_their_mean_size": 13.6}, "PBEsol against r²SCAN": {"on_each_member's_sign": {"agree": 2, "disagree": 0}, "on_each_pair's_order": {"agree": 1, "disagree": 0}, "mean_difference": -0.42, "mean_absolute_difference_as_percent_of_the_mean_size": 4.6, "mean_absolute_difference_in_changes_between_members_as_percent_of_their_mean_size": 18.2}, "RPBE against r²SCAN": {"on_each_member's_sign": {"agree": 2, "disagree": 0}, "on_each_pair's_order": {"agree": 1, "disagree": 0}, "mean_difference": 0.48, "mean_absolute_difference_as_percent_of_the_mean_size": 5.3, "mean_absolute_difference_in_changes_between_members_as_percent_of_their_mean_size": 36.4}}}]}